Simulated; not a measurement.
{"material": "P-62m TaN(11-20) on P-3m1 CaCd₂Sb₂(10-11)", "family": "metals on semiconductors and insulators", "design": {"substrate": "CaCd2Sb2", "film": "TaN", "fit": 1}, "method": "One abrupt interface between two stoichiometric slabs in vacuum, at 0 K, with the film strained to the substrate. Indices are on the axes of each space group's standard setting. Each crystal was relaxed beforehand in r²SCAN+rVV10 in VASP. The learned potential PET-MAD ranked its faces and endings, and with D3 chose the arrangement, and but for magnetic metals and some other magnets set the film's thinning and inner displacements and each slab's far face, which DFT holds as they are. r²SCAN+rVV10 in our DFT code (PAW, 480 eV, dipole correction) relaxed up to 6 Å on each side of the interface, and the same atoms of each slab alone, for up to three pairs of endings. The values are those of the pair with the highest work of separation less the cost of its two cuts, which is the potential's less what the bare slabs gain in DFT. That pair's bare film is then compared, by its shape, with a table, made once beforehand, of the substrates that this library's calculations relaxed for the same cut of its face. Here the most like of them lies clearly above the lowest in a cell that tiles this one, of those with no more paired anions. So the film is also started from that lowest slab, strained to fit, and relaxed and run in the same way as the search's. It ends 0.27 J/m² lower, so the work of separation, the film's bare levels and the dipole are that film's. Band edges are those of the unstrained bulk crystals in HSE06, plus any spin–orbit shift, lined up by the atoms' potentials in each slab's middle, and followed to the interface along any field there. The spin–orbit shifts of CaCd₂Sb₂ are from r²SCAN in VASP.", "check_against_measurements": {"summary": "The barriers were compared with published measurements on 249 pairs, whatever face was measured and with a pair's two barriers related by its measured gap, and were 0.45 eV off for electrons and 0.53 for holes (root mean square), with the largest misses on wide gaps. Their differences between two substrates under one metal beat predicting none, though for electrons only narrowly without the gaps of over 5 eV, but those between two metals on one substrate didn't: they were 0.44 eV off against 0.38, though 70% of those measured at 0.2 eV or more had the right sign. The works were compared with those of 62 pairs, mostly from liquid drops on ceramics or glass and then raised by 28% (the median by which the solid metals' calculated surface energies exceed their liquids' measured surface tensions), and were 0.76 J/m² too high on average, most of all on nitrides, SiC and diamond, and their differences were worse than predicting none (1.04 against 0.54 J/m²). The dipole is unchecked. Where two metals' barriers were calculated to differ by 0.65 eV or more, the measured difference was typically a third of that, so a ranking of metals is the calculation's, and may not hold in real contacts. The 25 electron barriers that were calculated at 0.6 eV or less, with 1.5 eV or more for holes, were 0.5 eV too low on average. About a fifth of the library was added after this comparison: most of its magnets, ordered alloys and semimetals, every crystal of over 24 atoms, and those with Pr, Nd or a noble gas. Eleven electron barriers with those metals, seven of them Cr's, were then 0.77 eV off, or 0.43 without Cr on BN, which was 2.2 eV too low. Three more were stopped unfinished.", "properties": {"electron barrier": {"bar": "missed, with an error in a change of substrate of 0.63 eV, against a bar of 0.40 and 1.31 for predicting no change", "least_change_taken_as_resolved": "0.65 eV"}, "hole barrier": {"bar": "missed, with an error in a change of substrate of 0.80 eV, against a bar of 0.40 and 1.71 for predicting no change", "least_change_taken_as_resolved": "0.8 eV"}}, "failed": {"a barrier's change between two metals on one substrate": "an error of 0.44 eV, against a bar of 0.40 and 0.38 for predicting no change", "work of separation": "an error in a change of 1.04 J/m², against a bar of 0.45 and 0.54 for predicting no change"}}, "known_limit": "Against measurements of liquid metals on crystals with a gap, this method's works of separation did worse than predicting no change. They are those of ideal, clean faces, and can be many times the measured ones, above all on diamond, SiC and nitrides.", "warnings": ["Nothing tests how far the two crystals would react in time, or whether this interface could be grown. Other faces, endings or oxygen contents can give very different values."], "caution": "Some of these results are doubtful; see the notes after them.", "substrate": {"formula": "CaCd2Sb2", "space_group": "P-3m1", "lattice_lengths_A": [4.666, 4.666, 7.579], "face": "(10-11)", "cells_in_the_ending": 1, "outer_planes_before_relaxing": "Cd, Sb at 0.7 Å, Ca at 1.1 Å, Sb at 1.4 Å", "on_the_relaxed_bare_face": "each element's outermost atom lies at a depth of 0.0 Å for Cd, 0.0 Å for Sb and 0.6 Å for Ca", "hse06_gap_eV": 0.58, "r2scan_rvv10_gap_without_spin_orbit_coupling_eV": 0.54, "spin_orbit_coupling_included": true, "bare_ionisation_energy_eV": 3.86, "bare_electron_affinity_eV": 3.28}, "film": {"formula": "TaN", "space_group": "P-62m", "lattice_lengths_A": [5.193, 5.193, 2.905], "face": "(11-20)", "cells_in_the_ending": 1, "outer_planes_before_relaxing": "N₂, N at 0.5 Å, Ta₃ at 1.0 Å, N₂ at 2.6 Å", "on_the_relaxed_bare_face": "each element's outermost atom lies at a depth of 0.0 Å for N and 0.6 Å for Ta", "note": "The lattice lengths are the unstrained crystal's, and the bare levels the strained film's.", "bare_work_function_eV": 5.12}, "fit": "3 cells of TaN(11-20) on 2 of CaCd₂Sb₂(10-11), with [0001] along [2-1-1-3], in 80.1 Å² and 160 atoms; the film is strained by +4.2% and −1.9% in the plane and −0.6% along its normal", "values": {"electron_barrier_eV": null, "hole_barrier_eV": null, "work_of_separation_J_per_m2": null, "shortest_distance_across_A": 2.34, "interface_dipole_eV": null}, "standard_errors": {"electron_barrier_eV": null, "hole_barrier_eV": null, "interface_dipole_eV": null}, "definitions": {"electron_barrier_eV": "The substrate's conduction edge less the Fermi level.", "hole_barrier_eV": "The Fermi level less the substrate's valence edge.", "work_of_separation_J_per_m2": "The energy to part the interface into two relaxed slabs, with the film still strained.", "shortest_distance_across_A": "The shortest distance between an atom of the substrate and one of the film.", "interface_dipole_eV": "How far joining raises the film's levels against the substrate's, from where a common vacuum level puts them.", "standard_errors": "Rough allowances for tied endings, a field in a slab, charge in r²SCAN's bands or a semimetal's gap on the k-mesh. They aren't statistical, and leave out the method's own error."}, "search": ["CaCd₂Sb₂ ends, before relaxing and in one cell of its face, in Cd, Sb at 0.7 Å, Ca at 1.1 Å, Sb at 1.4 Å", "TaN ends, before relaxing and in one cell of its face, in N₂, N at 0.5 Å, Ta₃ at 1.0 Å, N₂ at 2.6 Å"], "other_endings": [], "bonding": "shortest distance across 2.34 Å (N–Cd, the film's atom first); contacts within 1.17 times their covalent radii and 0.7 Å of both atoms' shortest: N–Cd 2.5 per nm² at 2.34–2.39 Å, N–Ca 3.7 per nm² at 2.41–2.53 Å", "structure": {"cell_A": [[2.333, 8.589, 0.0], [-9.332, 0.0, 0.0], [0.0, 0.0, 50.4]], "symbols": "Cd Sb Ca Sb Cd Cd Sb Ca Sb Cd Cd Sb Ca Sb Cd Cd Sb Ca Sb Cd Cd Sb Ca Sb Cd Cd Sb Ca Sb Cd Cd Sb Ca Sb Cd Cd Sb Ca Sb Cd Cd Sb Ca Sb Cd Cd Sb Ca Sb Cd Cd Sb Ca Sb Cd Cd Sb Ca Sb Cd Cd Sb Ca Sb Cd Cd Sb Ca Sb Cd Ta Ta Ta N N N Ta Ta Ta N N N Ta Ta Ta N N N Ta Ta Ta N N N Ta Ta Ta N N N Ta Ta Ta N N N Ta Ta Ta N N N Ta Ta Ta N N N Ta Ta Ta N N N Ta Ta Ta N N N Ta Ta Ta N N N Ta Ta Ta N N N Ta Ta Ta N N N Ta Ta Ta N N N Ta Ta Ta N N N", "substrate_atoms": 70, "positions_from_the_learned_potential_A": [[-4.67, 2.03, 7.09], [-2.34, 3.58, 7.21], [-4.67, 5.71, 7.78], [-2.34, 7.91, 7.82], [-2.34, 0.67, 8.82], [-2.33, 3.91, 10.06], [-4.67, 5.42, 10.9], [-2.33, 7.67, 11.17], [-2.33, 1.3, 11.56], [-4.67, 2.83, 12.27], [-4.67, 5.83, 13.73], [-2.33, 7.36, 14.44], [-2.33, 0.98, 14.78], [-4.67, 3.2, 15.13], [-2.33, 4.73, 15.84], [-2.33, 7.73, 17.29], [-2.33, 0.67, 18.0], [-4.67, 2.89, 18.35], [-2.33, 5.1, 18.69], [-4.67, 6.63, 19.41], [-2.33, 1.04, 20.86], [-4.67, 2.57, 21.57], [-2.33, 4.79, 21.92], [-4.67, 7.0, 22.26], [-2.33, 8.53, 22.97], [-4.67, 2.94, 24.42], [-2.33, 4.46, 25.09], [-4.65, 6.7, 25.5], [-4.63, 0.33, 25.8], [-2.29, 1.81, 26.61], [-2.31, 4.98, 27.93], [-4.71, 6.36, 28.68], [-2.55, 8.54, 29.54], [-2.24, 2.16, 29.38], [-4.63, 3.67, 29.69], [-0.0, 2.03, 7.09], [-7.0, 3.58, 7.21], [-0.0, 5.71, 7.78], [-7.0, 7.91, 7.82], [-7.0, 0.67, 8.82], [-7.0, 3.91, 10.06], [0.0, 5.42, 10.9], [-7.0, 7.67, 11.17], [-7.0, 1.3, 11.56], [0.0, 2.83, 12.27], [-0.0, 5.83, 13.73], [-7.0, 7.36, 14.44], [-7.0, 0.98, 14.78], [-0.0, 3.2, 15.13], [-7.0, 4.73, 15.84], [-7.0, 7.73, 17.29], [-7.0, 0.67, 18.0], [-0.0, 2.89, 18.35], [-7.0, 5.1, 18.69], [0.0, 6.63, 19.41], [-7.0, 1.04, 20.86], [0.0, 2.57, 21.57], [-7.0, 4.79, 21.92], [-0.0, 7.0, 22.26], [-7.0, 8.53, 22.97], [-0.0, 2.94, 24.42], [-7.01, 4.49, 25.04], [-0.02, 6.69, 25.53], [-0.0, 0.3, 25.78], [-6.99, 1.79, 26.41], [-7.08, 5.05, 27.85], [-0.06, 6.52, 28.78], [-6.87, 8.46, 29.83], [-7.01, 2.24, 29.11], [0.1, 3.84, 29.74], [-6.41, 3.59, 43.31], [-3.14, 4.03, 42.88], [-0.33, 3.16, 42.91], [-1.34, 5.03, 43.1], [-4.14, 5.93, 42.12], [-7.9, 4.13, 42.13], [-1.36, 5.03, 40.69], [-8.22, 2.64, 40.53], [-4.61, 4.55, 40.53], [-6.42, 3.6, 39.97], [0.27, 4.48, 39.58], [-2.99, 5.58, 39.58], [-6.42, 3.6, 37.98], [-3.18, 4.08, 37.98], [-0.32, 3.12, 37.98], [-1.36, 5.03, 37.43], [-3.97, 5.88, 36.97], [-8.08, 4.18, 36.96], [-1.34, 5.03, 35.33], [-8.2, 2.64, 35.41], [-4.62, 4.55, 35.42], [-6.41, 3.6, 34.79], [0.39, 4.44, 34.42], [-3.08, 5.63, 34.46], [-6.45, 3.61, 32.75], [-3.22, 4.12, 32.88], [-0.28, 3.08, 32.86], [-1.36, 5.03, 32.55], [-3.95, 5.86, 31.97], [-8.15, 4.19, 31.87], [-7.19, 0.73, 43.31], [-3.92, 1.17, 42.88], [-1.11, 0.29, 42.91], [-2.12, 2.16, 43.1], [-4.92, 3.06, 42.12], [-8.68, 1.27, 42.13], [-2.14, 2.16, 40.69], [-6.67, 8.37, 40.53], [-5.39, 1.69, 40.53], [-7.19, 0.74, 39.97], [-0.51, 1.61, 39.58], [-3.77, 2.72, 39.58], [-7.19, 0.74, 37.98], [-3.96, 1.21, 37.98], [-1.1, 0.26, 37.98], [-2.14, 2.17, 37.43], [-4.75, 3.02, 36.97], [-8.86, 1.32, 36.96], [-2.14, 2.17, 35.34], [-6.65, 8.37, 35.42], [-5.4, 1.69, 35.41], [-7.19, 0.74, 34.77], [-0.41, 1.57, 34.44], [-3.87, 2.76, 34.45], [-7.18, 0.74, 32.73], [-3.99, 1.25, 32.86], [-1.07, 0.23, 32.88], [-2.15, 2.17, 32.57], [-4.74, 3.03, 31.95], [-8.9, 1.28, 31.91], [-5.63, 6.46, 43.31], [-2.37, 6.9, 42.88], [0.45, 6.02, 42.91], [-0.56, 7.89, 43.1], [-5.7, 0.2, 42.12], [-7.13, 6.99, 42.13], [-0.59, 7.89, 40.69], [-7.44, 5.5, 40.53], [-3.83, 7.42, 40.53], [-5.64, 6.46, 39.97], [1.05, 7.34, 39.58], [-2.21, 8.44, 39.58], [-5.64, 6.46, 37.98], [-2.4, 6.94, 37.98], [0.46, 5.98, 37.98], [-0.58, 7.89, 37.43], [-5.53, 0.16, 36.97], [-7.3, 7.04, 36.96], [-0.58, 7.89, 35.34], [-7.43, 5.51, 35.41], [-3.85, 7.42, 35.41], [-5.63, 6.46, 34.78], [1.15, 7.28, 34.42], [-2.31, 8.49, 34.44], [-5.64, 6.47, 32.74], [-2.45, 6.96, 32.86], [0.51, 5.96, 32.79], [-0.59, 7.9, 32.53], [-5.47, 0.12, 31.86], [-7.32, 7.12, 31.86]], "relaxed_positions_A": [[-4.67, 2.03, 7.09], [-2.34, 3.58, 7.21], [-4.67, 5.71, 7.78], [-2.34, 7.91, 7.82], [-2.34, 0.67, 8.82], [-2.33, 3.91, 10.06], [-4.67, 5.42, 10.9], [-2.33, 7.67, 11.17], [-2.33, 1.3, 11.56], [-4.67, 2.83, 12.27], [-4.67, 5.83, 13.73], [-2.33, 7.36, 14.44], [-2.33, 0.98, 14.78], [-4.67, 3.2, 15.13], [-2.33, 4.73, 15.84], [-2.33, 7.73, 17.29], [-2.33, 0.67, 18.0], [-4.67, 2.89, 18.35], [-2.33, 5.1, 18.69], [-4.67, 6.63, 19.41], [-2.33, 1.04, 20.86], [-4.67, 2.57, 21.57], [-2.33, 4.79, 21.92], [-4.67, 7.0, 22.26], [-2.33, 8.53, 22.97], [-4.67, 2.94, 24.42], [-2.34, 4.49, 25.08], [-4.66, 6.7, 25.49], [-4.64, 0.32, 25.81], [-2.31, 1.85, 26.53], [-2.32, 4.97, 27.95], [-4.7, 6.39, 28.67], [-2.45, 8.53, 29.63], [-2.2, 2.21, 29.29], [-4.64, 3.67, 29.73], [-0.0, 2.03, 7.09], [-7.0, 3.58, 7.21], [-0.0, 5.71, 7.78], [-7.0, 7.91, 7.82], [-7.0, 0.67, 8.82], [-7.0, 3.91, 10.06], [0.0, 5.42, 10.9], [-7.0, 7.67, 11.17], [-7.0, 1.3, 11.56], [0.0, 2.83, 12.27], [0.0, 5.83, 13.73], [-7.0, 7.36, 14.44], [-7.0, 0.98, 14.78], [0.0, 3.2, 15.13], [-7.0, 4.73, 15.84], [-7.0, 7.73, 17.29], [-7.0, 0.67, 18.0], [0.0, 2.89, 18.35], [-7.0, 5.1, 18.69], [0.0, 6.63, 19.41], [-7.0, 1.04, 20.86], [0.0, 2.57, 21.57], [-7.0, 4.79, 21.92], [0.0, 7.0, 22.26], [-7.0, 8.53, 22.97], [0.0, 2.94, 24.42], [-7.0, 4.49, 25.06], [-0.01, 6.69, 25.49], [-0.01, 0.3, 25.79], [-7.0, 1.79, 26.38], [-7.05, 5.0, 27.9], [-0.03, 6.52, 28.67], [-6.91, 8.44, 29.89], [-7.01, 2.2, 29.13], [0.11, 3.91, 29.82], [-6.43, 3.6, 43.39], [-3.17, 4.04, 42.96], [-0.35, 3.16, 42.99], [-1.36, 5.03, 43.18], [-4.16, 5.93, 42.2], [-7.93, 4.14, 42.21], [-1.39, 5.03, 40.77], [-8.24, 2.65, 40.61], [-4.63, 4.56, 40.61], [-6.44, 3.61, 40.05], [0.25, 4.48, 39.66], [-3.01, 5.59, 39.66], [-6.44, 3.61, 38.06], [-3.2, 4.08, 38.06], [-0.34, 3.13, 38.06], [-1.38, 5.04, 37.51], [-3.99, 5.89, 37.05], [-8.1, 4.18, 37.04], [-1.37, 5.03, 35.46], [-8.25, 2.66, 35.47], [-4.62, 4.56, 35.48], [-6.44, 3.61, 34.9], [0.31, 4.46, 34.48], [-3.06, 5.62, 34.51], [-6.46, 3.6, 32.86], [-3.22, 4.13, 32.89], [-0.33, 3.09, 32.88], [-1.38, 5.03, 32.39], [-3.98, 5.87, 32.02], [-8.15, 4.19, 31.94], [-7.21, 0.74, 43.39], [-3.94, 1.18, 42.96], [-1.13, 0.3, 42.99], [-2.14, 2.17, 43.18], [-4.94, 3.07, 42.2], [-8.7, 1.27, 42.21], [-2.17, 2.17, 40.77], [-6.69, 8.37, 40.61], [-5.41, 1.7, 40.61], [-7.22, 0.74, 40.05], [-0.53, 1.62, 39.66], [-3.79, 2.72, 39.66], [-7.22, 0.74, 38.06], [-3.98, 1.22, 38.06], [-1.12, 0.26, 38.06], [-2.16, 2.17, 37.51], [-4.77, 3.03, 37.05], [-8.88, 1.32, 37.04], [-2.16, 2.17, 35.46], [-6.7, 8.38, 35.47], [-5.4, 1.69, 35.47], [-7.21, 0.74, 34.9], [-0.47, 1.6, 34.5], [-3.85, 2.76, 34.5], [-7.2, 0.75, 32.85], [-4.0, 1.24, 32.88], [-1.12, 0.25, 32.92], [-2.17, 2.17, 32.45], [-4.77, 3.05, 31.99], [-8.92, 1.27, 31.97], [-5.65, 6.46, 43.39], [-2.39, 6.9, 42.96], [0.43, 6.03, 42.99], [-0.59, 7.9, 43.18], [-5.72, 0.21, 42.2], [-7.15, 7.0, 42.21], [-0.61, 7.9, 40.77], [-7.47, 5.51, 40.61], [-3.85, 7.42, 40.61], [-5.66, 6.47, 40.05], [1.03, 7.35, 39.66], [-2.24, 8.45, 39.66], [-5.66, 6.47, 38.06], [-2.42, 6.95, 38.06], [0.43, 5.99, 38.06], [-0.6, 7.9, 37.51], [-5.55, 0.16, 37.05], [-7.33, 7.05, 37.04], [-0.61, 7.9, 35.46], [-7.48, 5.52, 35.46], [-3.84, 7.42, 35.47], [-5.66, 6.47, 34.91], [1.07, 7.3, 34.47], [-2.29, 8.48, 34.48], [-5.66, 6.48, 32.87], [-2.45, 6.96, 32.88], [0.47, 5.98, 32.82], [-0.62, 7.92, 32.35], [-5.52, 0.14, 31.92], [-7.31, 7.11, 31.92]], "largest_force_eV_per_A": 0.073}, "notes_on_the_results": {"warnings": ["The Fermi level has reached r²SCAN's own valence band, whose carriers hold it back, so the barriers are less sure. The edges are read just behind the relaxed atoms.", "Alone, the slab of TaN has rearranged, moving an atom of Ta by 1.5 Å. Its bare levels are that slab's, and the work is measured against it.", "The joined cell is the search's own, and wasn't started again from the lower bare film, so it may not be the lowest. A lower one would have a higher work, and could have another line-up and dipole.", "The comparison with measurements had each search's own bare slabs and joined cell, so it doesn't test a work that is found this way."], "why_null": "Values of work_of_separation_J_per_m2, electron_barrier_eV, hole_barrier_eV and interface_dipole_eV that aren't known to be sound are left out."}, "run_times": ["structure search with the learned potential PET-MAD and D3 (160 atoms): 165 s on 16 vCPUs (Intel Xeon).", "r²SCAN+rVV10 potentials and edges of a bulk crystal in our DFT code (5 atoms): 4 s on 16 vCPUs (AMD EPYC).", "HSE06 band edges of a bulk crystal in our DFT code (5 atoms): 7 s on 16 vCPUs (AMD EPYC).", "r²SCAN+rVV10 relaxation of a slab in our DFT code, 3 runs (70 to 160 atoms): 78 to 781 s each on 16 vCPUs (Intel Xeon).", "r²SCAN+rVV10 single point of a slab in our DFT code (160 atoms): 440 s on 60 vCPUs (Intel Xeon).", "r²SCAN+rVV10 single point of a slab in our DFT code, 2 runs (70 to 90 atoms): 110 to 155 s each on 16 vCPUs (Intel Xeon).", "r²SCAN+rVV10 relaxation of the film that starts from the table's slab in our DFT code (90 atoms): 241 s on 16 vCPUs (Intel Xeon).", "r²SCAN+rVV10 single point of the film that starts from the table's slab in our DFT code (90 atoms): 97 s on 16 vCPUs (Intel Xeon).", "HSE06 band edges of CaCd₂Sb₂, at listed points and over the zone, in our DFT code (5 atoms): 13 s on 16 vCPUs (AMD EPYC)."]}